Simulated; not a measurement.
{"formula": "TlZn4Sb3O12", "space_group": "R3", "property": "effective masses", "method": {"name": "r²SCAN without spin–orbit coupling or phonons, as the bare bands' conductivity masses, averaged over each edge's carriers at 300 K", "program": "The DFT code and BoltzTraP2 26.3.1", "known_error": "In our tests against HSE06 with spin–orbit coupling, r²SCAN's mean masses were 8% off for the electrons of 12 semiconductors and 13% off for the holes of nine, which were mostly too light."}, "notes": ["A carrier's mass is the harmonic mean over directions.", "The distance to the next band is the least at one k-point, among the states within 0.1 eV of the edge.", "Coordinates of k are in the reciprocal axes of the conventional cell.", "The remaining notes are on the crystal's structure and ground state.", "The gap of an oxide of Zn, Cd, In or tetravalent Sn in r²SCAN is often half the real one."], "values": {"electron_mass_mₑ": 0.78, "electron_masses_by_direction_mₑ": {"in the ab plane": 0.74, "along c": 0.89}, "electron_density_of_states_mass_mₑ": 0.78, "effective_density_of_conduction_states_at_300_K_per_cm3": 1.7e+19, "conduction_bottom_at": "Γ", "distance_to_the_next_conduction_band_eV": 2.03, "hole_mass_mₑ": 2.9, "hole_masses_by_direction_mₑ": {"in the ab plane": 3.4, "along c": 2.2}, "hole_density_of_states_mass_mₑ": 4.4, "effective_density_of_valence_states_at_300_K_per_cm3": 2.3e+20, "valence_top_at": "near k = (0.04, 0.02, 0.74)", "distance_to_the_next_valence_band_eV": 0.61}, "structure": {"cell": {"a": 10.926, "c": 7.347}, "sites": [["Tl", "3a", 0, 0, -0.0004], ["Zn", "3a", 0, 0, 0.4755], ["Zn", "9b", 0.117, 0.3651, 0.8755], ["Sb", "9b", 0.016, 0.5719, 0.122], ["O", "9b", 0.0155, 0.608, 0.6243], ["O", "9b", 0.0547, 0.1819, 0.3249], ["O", "9b", 0.1246, 0.3882, 0.6092], ["O", "9b", 0.1784, 0.6937, 0.2904]], "relaxed_in": "r²SCAN", "starting_structure": "a guess, made by putting other elements into another crystal's structure, and relaxing or resizing it with learned potentials"}, "ground_state": {"method": "r²SCAN", "program": "dft", "energy_above_hull_meV_per_atom": 0, "magnetic_order": "none"}, "run_times": {"this_property": ["r²SCAN single point with band energies, 5 runs (20 atoms, 54 k-points): from 7 s (bands at 40 k-points) to 41 s (bands at 320 k-points) on 16 vCPUs, summing to 2.4 min.", "r²SCAN single point with band energies (20 atoms, 54 k-points, bands at 1 k-point): 15 s on 4 vCPUs (Intel Xeon).", "BoltzTraP2, band interpolation and Boltzmann transport (20 atoms, 2 bands, 411 irreducible k-points): 3 s on 4 vCPUs (AMD EPYC).", "Together these used 40 vCPU-minutes."]}}